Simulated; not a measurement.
{"material": "C2/c Ta₂O₅(100) on R-3c AlF₃(0001)", "family": "junctions of semiconductors and insulators", "design": {"substrate": "AlF3", "film": "Ta2O5", "fit": 1}, "method": "One abrupt interface between two stoichiometric slabs in vacuum, at 0 K, with the film strained to the substrate. Indices are on the axes of each space group's standard setting. Each crystal was relaxed beforehand in r²SCAN+rVV10 in VASP. The learned potential PET-MAD ranked its faces and endings, and with D3 chose the arrangement, and but for magnetic metals and some other magnets set the film's thinning and inner displacements and each slab's far face, which DFT holds as they are. r²SCAN+rVV10 in our DFT code (PAW, 480 eV, dipole correction) relaxed up to 6 Å on each side of the interface, and the same atoms of each slab alone, for up to three pairs of endings. The values are those of the pair with the highest work of separation less the cost of its two cuts, which is the potential's less what the bare slabs gain in DFT. Band edges are those of the unstrained bulk crystals in HSE06, plus any spin–orbit shift from r²SCAN in VASP, lined up by the atoms' potentials in each slab's middle, and followed to the interface along any field there.", "check_against_measurements": {"summary": "The valence offsets were compared with published measurements on 103 pairs, whatever face was measured, and the conduction offsets on 40, many of them derived from measured gaps. They were 0.91 and 0.93 eV off (root mean square). Half of the valence offsets were within 0.38 eV, but 19 missed by over 1 eV, and the worst by 3.9 eV. Sorted afterwards, those with a face that is said to be made neutral by a partly filled plane, or with a warning of a field, did no better than predicting no change, and those with a gap of over 6 eV were about 1.2 eV off. The work and the dipole are unchecked. About a fifth of the library was added after this comparison: most of its magnets, ordered alloys and semimetals, every crystal of over 24 atoms, and those with Pr, Nd or a noble gas.", "properties": {"valence offset": {"bar": "missed, with a mean error in a change of 0.92 eV, against a bar of 0.35 and 1.76 for predicting no change", "least_change_taken_as_resolved": "0.95 eV"}, "conduction offset": {"bar": "missed, with a mean error in a change of 0.70 eV, against a bar of 0.35 and 1.42 for predicting no change", "least_change_taken_as_resolved": "0.95 eV"}}}, "known_limit": "Our DFT code often warns that a k-mesh, which is shifted off Γ, lacks the crystal's symmetry. For 107 bulk crystals with that warning, the HSE06 gaps were within 0.1 eV of VASP's. Its effect on the slabs is untested.", "warnings": ["This is the B form of Ta₂O₅, which is made under pressure, and not the form of usual films.", "Nothing tests how far the two crystals would react in time, or whether this interface could be grown. Other faces, endings or oxygen contents can give very different values."], "caution": "Some of these results are doubtful; see the notes after them.", "substrate": {"formula": "AlF3", "space_group": "R-3c", "lattice_lengths_A": [4.795, 4.795, 12.48], "face": "(0001)", "cells_in_the_ending": 2, "outer_planes_before_relaxing": "F₃, Al₂ at 1.0 Å, F₆ at 2.1 Å", "on_the_relaxed_bare_face": "each element's outermost atom lies at a depth of 0.0 Å for F and 1.4 Å for Al", "hse06_gap_eV": 10.75, "r2scan_rvv10_gap_without_spin_orbit_coupling_eV": 9.22, "spin_orbit_coupling_included": false, "bare_ionisation_energy_eV": 14.46, "bare_electron_affinity_eV": 3.71}, "film": {"formula": "Ta2O5", "space_group": "C2/c", "lattice_lengths_A": [12.798, 4.838, 5.511], "face": "(100)", "cells_in_the_ending": 1, "outer_planes_before_relaxing": "O₂, Ta₂ at 0.8 Å, O₂ at 1.2 Å, O₂ at 2.5 Å", "on_the_relaxed_bare_face": "each element's outermost atom lies at a depth of 0.0 Å for O and 0.8 Å for Ta", "note": "The lattice lengths are the unstrained crystal's, and the bare levels the strained film's.", "hse06_gap_eV": 4.69, "r2scan_rvv10_gap_without_spin_orbit_coupling_eV": 3.68, "spin_orbit_coupling_included": true, "bare_ionisation_energy_eV": 8.84, "bare_electron_affinity_eV": 4.16}, "fit": "3 cells of Ta₂O₅(100) on 4 of AlF₃(0001), with [010] along [11-20], in 79.7 Å² and 270 atoms; the film is strained by +0.5% and −0.9% in the plane and +0.3% along its normal", "values": {"valence_offset_eV": 3.67, "conduction_offset_eV": -2.39, "work_of_separation_J_per_m2": 1.41, "shortest_distance_across_A": 1.76, "interface_dipole_eV": -1.94, "alignment": "straddling (type I), with the lower conduction edge in Ta₂O₅ and the higher valence edge in Ta₂O₅"}, "standard_errors": {}, "definitions": {"valence_offset_eV": "The film's valence edge less the substrate's.", "conduction_offset_eV": "The film's conduction edge less the substrate's.", "work_of_separation_J_per_m2": "The energy to part the interface into two relaxed slabs, with the film still strained.", "shortest_distance_across_A": "The shortest distance between an atom of the substrate and one of the film.", "interface_dipole_eV": "How far joining raises the film's levels against the substrate's, from where a common vacuum level puts them."}, "search": ["the learned potential PET-MAD, with D3's dispersion, relaxed 64 placings of 2 pairs of endings, and has a work of separation of 1.30 J/m² for this one", "AlF₃(0001) is made neutral by a partly filled outer plane, and ends, before relaxing and in 2 cells of its face, in F₃, Al₂ at 1.0 Å, F₆ at 2.1 Å", "Ta₂O₅ ends, before relaxing and in one cell of its face, in O₂, Ta₂ at 0.8 Å, O₂ at 1.2 Å, O₂ at 2.5 Å"], "other_endings": ["in the same DFT with AlF₃ ending in F, Al at 1.0 Å, F₅ at 2.1 Å, which ranks 0.47 J/m² behind: valence offset +2.26 eV, conduction offset −3.80 eV, dipole −2.54 eV and work of separation 0.90 J/m², with a bare ionisation energy of 13.65 eV for AlF₃ and O–Al nearest across (its joined cell's furthest atom, of F, moved 0.86 Å; less sure, for a rearranged bare slab)"], "bonding": "shortest distance across 1.76 Å (O–Al, the film's atom first); contacts within 1.17 times their covalent radii and 0.7 Å of both atoms' shortest: O–Al 2.5 per nm² at 1.76–1.78 Å, Ta–F 7.5 per nm² at 2.11–2.31 Å", "structure": {"cell_A": [[-2.398, 4.153, 0.0], [-14.385, -8.305, 0.0], [0.0, 0.0, 51.2]], "symbols": "F F F Al Al F F F F F F Al Al F F F F F F Al Al F F F F F F Al Al F F F F F F Al Al F F F F F F Al Al F F F F F F Al Al F F F F F F Al Al F F F F F F Al Al F F F F F F Al Al F F F F F F Al Al F F F F F F Al Al F F F F F F Al Al F F F F F F Al Al F F F F F F Al Al F F F F F F Al Al F F F F F F Al Al F F F F F F Al Al F F F O O Ta Ta O O O O O O Ta Ta O O O O Ta Ta O O O O O O Ta Ta O O O O Ta Ta O O O O O O Ta Ta O O O O Ta Ta O O O O O O Ta Ta O O O O Ta Ta O O O O O O Ta Ta O O O O Ta Ta O O O O O O Ta Ta O O O O Ta Ta O O O O O O Ta Ta O O O O Ta Ta O O O O O O Ta Ta O O O O Ta Ta O O O O O O Ta Ta O O", "substrate_atoms": 144, "positions_from_the_learned_potential_A": [[-7.16, 1.4, 6.68], [-3.46, 0.08, 7.28], [-2.07, 2.29, 6.89], [-4.78, -2.74, 8.3], [-2.57, 1.25, 8.07], [-3.91, 1.68, 9.18], [-1.84, 0.03, 9.21], [-3.86, -1.64, 9.24], [-6.3, -2.5, 9.1], [-6.73, -0.06, 9.09], [-1.51, 2.45, 9.27], [-2.36, -1.34, 10.25], [-7.27, -1.41, 10.22], [-3.35, -0.26, 11.29], [-5.3, 1.4, 11.27], [-3.33, 3.03, 11.3], [-8.13, -0.23, 11.27], [-7.67, -2.78, 11.3], [-5.78, -1.11, 11.24], [-4.81, 0.0, 12.31], [-16.77, -4.15, 12.34], [-1.44, 0.27, 13.37], [-1.91, 2.77, 13.37], [-3.84, 1.11, 13.37], [-6.24, 0.27, 13.37], [-4.31, -1.38, 13.37], [-6.24, -3.04, 13.37], [-2.4, 1.38, 14.41], [-7.19, 1.38, 14.41], [-3.35, 2.5, 15.45], [-2.88, -0.0, 15.45], [-0.96, 1.66, 15.45], [-5.75, -1.66, 15.45], [-7.68, -0.0, 15.45], [-5.75, 1.66, 15.45], [-4.8, 2.77, 16.49], [-7.19, -1.38, 16.49], [-8.63, -1.11, 17.53], [-6.71, -2.77, 17.53], [-1.44, -0.27, 17.53], [-3.84, -1.11, 17.53], [-4.31, 1.38, 17.53], [-6.24, -0.27, 17.53], [-2.4, 4.15, 18.57], [-4.8, -0.0, 18.57], [-0.96, 1.11, 19.61], [-2.88, 2.77, 19.61], [-8.15, 0.27, 19.61], [-5.75, 1.11, 19.61], [-5.28, -1.38, 19.61], [-3.35, 0.27, 19.61], [-2.39, 1.38, 20.65], [-7.19, 1.38, 20.63], [-6.28, -2.49, 21.56], [-6.78, 0.02, 21.73], [-1.54, 2.53, 21.73], [-3.81, 1.65, 21.79], [-1.85, -0.01, 21.69], [-3.78, -1.71, 21.69], [-7.17, -1.44, 22.7], [-2.36, -1.34, 22.77], [-8.07, -0.5, 23.94], [-7.34, -2.89, 23.7], [-5.57, -1.18, 23.5], [-3.4, -0.16, 23.6], [-5.32, 1.47, 23.96], [-3.49, 3.17, 24.06], [-0.21, 0.25, 25.05], [-4.85, -0.08, 24.65], [-6.16, -0.59, 25.68], [-1.5, 1.3, 25.73], [-3.72, -0.1, 25.92], [-14.35, -2.75, 6.68], [-10.65, -4.08, 7.28], [-9.27, -1.86, 6.89], [-11.97, -6.89, 8.3], [-9.76, -2.9, 8.07], [-11.1, -2.47, 9.18], [-9.03, -4.13, 9.21], [-11.05, -5.79, 9.24], [-13.49, -6.66, 9.1], [-13.92, -4.22, 9.09], [-8.71, -1.7, 9.27], [-9.55, -5.49, 10.25], [-14.46, -5.57, 10.22], [-10.54, -4.41, 11.29], [-12.49, -2.76, 11.27], [-10.52, -1.12, 11.3], [-15.33, -4.39, 11.27], [-14.86, -6.93, 11.3], [-12.97, -5.26, 11.24], [-12.0, -4.15, 12.31], [-9.58, -0.0, 12.34], [-8.63, -3.88, 13.37], [-9.11, -1.38, 13.37], [-11.03, -3.04, 13.37], [-13.43, -3.88, 13.37], [-11.5, -5.54, 13.37], [-13.43, -7.19, 13.37], [-9.59, -2.77, 14.41], [-14.39, -2.77, 14.41], [-10.55, -1.66, 15.45], [-10.07, -4.15, 15.45], [-8.15, -2.5, 15.45], [-12.94, -5.81, 15.45], [-14.87, -4.15, 15.45], [-12.94, -2.5, 15.45], [-11.99, -1.38, 16.49], [-14.39, -5.54, 16.49], [-15.83, -5.26, 17.53], [-13.9, -6.92, 17.53], [-8.63, -4.43, 17.53], [-11.03, -5.26, 17.53], [-11.5, -2.77, 17.53], [-13.43, -4.43, 17.53], [-9.59, -0.0, 18.57], [-11.99, -4.15, 18.57], [-8.15, -3.04, 19.61], [-10.07, -1.38, 19.61], [-15.34, -3.88, 19.61], [-12.94, -3.04, 19.61], [-12.47, -5.54, 19.61], [-10.55, -3.88, 19.61], [-9.58, -2.8, 20.66], [-12.02, -6.88, 20.65], [-13.54, -6.55, 21.56], [-14.05, -4.07, 21.72], [-8.67, -1.69, 21.75], [-11.0, -2.57, 21.77], [-9.06, -4.2, 21.74], [-10.97, -5.85, 21.71], [-14.48, -5.47, 22.72], [-11.94, -1.45, 22.79], [-15.38, -4.53, 23.99], [-14.67, -6.94, 23.7], [-12.88, -5.2, 23.44], [-10.53, -4.53, 23.8], [-12.51, -2.81, 23.91], [-10.53, -1.19, 23.97], [-9.53, -0.03, 24.93], [-12.05, -4.35, 24.7], [-12.77, -5.58, 25.72], [-8.51, -3.34, 25.68], [-11.12, -3.64, 25.93], [-11.59, -1.49, 44.51], [-13.85, -3.11, 44.52], [-10.95, -5.59, 43.69], [-14.69, -4.66, 43.69], [-12.88, -5.32, 43.66], [-10.62, -3.69, 43.67], [-14.9, -4.11, 41.9], [-10.57, -6.06, 41.9], [-12.44, -4.59, 40.57], [-14.56, -6.46, 40.57], [-14.24, -4.55, 40.17], [-10.63, -5.27, 40.17], [-11.43, -1.96, 39.36], [-14.16, -2.74, 39.35], [-13.9, -5.35, 38.25], [-11.16, -4.57, 38.25], [-11.1, -2.75, 37.43], [-12.3, -6.19, 37.43], [-12.89, -2.75, 37.04], [-15.58, -3.61, 37.04], [-12.31, -5.41, 35.69], [-10.43, -3.19, 35.69], [-12.26, -1.71, 34.34], [-14.37, -3.6, 34.34], [-11.66, -5.84, 33.95], [-15.25, -5.18, 33.95], [-13.64, -6.01, 33.14], [-11.59, -4.02, 33.13], [-13.73, -2.5, 32.04], [-15.78, -4.47, 32.02], [-13.3, -6.83, 31.19], [-12.12, -3.36, 31.25], [-10.3, -4.0, 30.83], [-13.0, -4.92, 30.83], [-12.22, -2.46, 29.58], [-12.68, -7.27, 29.44], [-14.56, -5.96, 27.81], [-11.94, -4.93, 28.15], [-11.72, -2.95, 27.83], [-12.72, -6.53, 27.7], [-13.48, -3.1, 26.98], [-11.37, -1.26, 27.09], [-6.8, 1.28, 44.51], [-9.06, -0.34, 44.52], [-6.16, -2.82, 43.69], [-9.89, -1.89, 43.69], [-8.08, -2.55, 43.66], [-5.82, -0.93, 43.67], [-10.1, -1.34, 41.9], [-5.78, -3.29, 41.9], [-7.65, -1.83, 40.57], [-9.77, -3.69, 40.57], [-9.44, -1.78, 40.17], [-5.83, -2.5, 40.17], [-6.63, 0.81, 39.36], [-9.37, 0.02, 39.35], [-9.11, -2.58, 38.25], [-6.37, -1.8, 38.25], [-6.3, 0.01, 37.43], [-7.5, -3.42, 37.43], [-8.09, 0.02, 37.04], [-10.78, -0.85, 37.04], [-7.52, -2.64, 35.69], [-5.64, -0.42, 35.69], [-7.47, 1.06, 34.34], [-9.57, -0.83, 34.34], [-6.86, -3.07, 33.95], [-10.45, -2.41, 33.95], [-8.85, -3.24, 33.14], [-6.79, -1.26, 33.13], [-8.93, 0.28, 32.03], [-10.98, -1.7, 32.05], [-8.5, -4.05, 31.21], [-7.33, -0.55, 31.18], [-5.52, -1.23, 30.82], [-8.19, -2.13, 30.83], [-7.43, 0.22, 29.44], [-7.79, -4.45, 29.49], [-9.81, -3.11, 28.13], [-7.25, -2.07, 27.8], [-6.84, -0.2, 27.67], [-8.12, -3.78, 27.74], [-8.82, -0.18, 26.56], [-6.58, 1.58, 26.96], [-16.39, -4.26, 44.51], [-4.26, 2.42, 44.52], [-1.36, -0.05, 43.69], [-5.1, 0.87, 43.69], [-3.29, 0.22, 43.66], [-15.41, -6.46, 43.67], [-5.31, 1.43, 41.9], [-0.98, -0.52, 41.9], [-2.85, 0.94, 40.57], [-4.97, -0.92, 40.57], [-4.65, 0.99, 40.17], [-1.04, 0.27, 40.17], [-16.22, -4.73, 39.36], [-4.57, 2.79, 39.35], [-4.31, 0.18, 38.25], [-1.57, 0.96, 38.25], [-15.89, -5.52, 37.43], [-2.71, -0.65, 37.43], [-3.3, 2.79, 37.04], [-5.99, 1.92, 37.04], [-2.72, 0.13, 35.69], [-15.23, -5.96, 35.69], [-2.67, 3.83, 34.34], [-4.78, 1.94, 34.34], [-2.07, -0.31, 33.95], [-5.66, 0.36, 33.95], [-4.05, -0.47, 33.14], [-2.0, 1.51, 33.13], [-4.12, 3.05, 32.02], [-6.2, 1.07, 32.03], [-3.72, -1.27, 31.22], [-2.52, 2.22, 31.17], [-15.1, -6.79, 30.82], [-3.39, 0.64, 30.83], [-2.49, 2.99, 29.41], [-5.42, 2.4, 29.52], [-5.06, -0.36, 28.11], [-2.45, 0.65, 28.11], [-2.08, 2.41, 27.65], [-3.21, -1.11, 27.75], [-3.93, 2.59, 26.93], [-16.13, -4.12, 26.57]], "relaxed_positions_A": [[-7.16, 1.4, 6.68], [-3.46, 0.08, 7.28], [-2.07, 2.29, 6.89], [-4.78, -2.74, 8.3], [-2.57, 1.25, 8.07], [-3.91, 1.68, 9.18], [-1.84, 0.03, 9.21], [-3.86, -1.64, 9.24], [-6.3, -2.5, 9.1], [-6.73, -0.06, 9.09], [-1.51, 2.45, 9.27], [-2.36, -1.34, 10.25], [-7.27, -1.41, 10.22], [-3.35, -0.26, 11.29], [-5.3, 1.4, 11.27], [-3.33, 3.03, 11.3], [-8.13, -0.23, 11.27], [-7.67, -2.78, 11.3], [-5.78, -1.11, 11.24], [-4.81, 0.0, 12.31], [-16.77, -4.15, 12.34], [-1.44, 0.27, 13.37], [-1.91, 2.77, 13.37], [-3.84, 1.11, 13.37], [-6.24, 0.27, 13.37], [-4.31, -1.38, 13.37], [-6.24, -3.04, 13.37], [-2.4, 1.38, 14.41], [-7.19, 1.38, 14.41], [-3.35, 2.5, 15.45], [-2.88, 0.0, 15.45], [-0.96, 1.66, 15.45], [-5.75, -1.66, 15.45], [-7.68, 0.0, 15.45], [-5.75, 1.66, 15.45], [-4.8, 2.77, 16.49], [-7.19, -1.38, 16.49], [-8.63, -1.11, 17.53], [-6.71, -2.77, 17.53], [-1.44, -0.27, 17.53], [-3.84, -1.11, 17.53], [-4.31, 1.38, 17.53], [-6.24, -0.27, 17.53], [-2.4, 4.15, 18.57], [-4.8, 0.0, 18.57], [-0.96, 1.11, 19.61], [-2.88, 2.77, 19.61], [-8.15, 0.27, 19.61], [-5.75, 1.11, 19.61], [-5.28, -1.38, 19.61], [-3.35, 0.27, 19.61], [-2.4, 1.38, 20.66], [-7.19, 1.39, 20.64], [-6.29, -2.48, 21.54], [-6.79, 0.01, 21.72], [-1.54, 2.52, 21.74], [-3.82, 1.66, 21.78], [-1.85, -0.01, 21.68], [-3.78, -1.71, 21.68], [-7.18, -1.45, 22.7], [-2.37, -1.35, 22.78], [-8.08, -0.52, 23.94], [-7.33, -2.91, 23.69], [-5.58, -1.19, 23.48], [-3.41, -0.17, 23.59], [-5.32, 1.46, 23.95], [-3.49, 3.16, 24.05], [-0.22, 0.25, 25.06], [-4.86, -0.09, 24.65], [-6.16, -0.61, 25.67], [-1.5, 1.31, 25.71], [-3.73, -0.09, 25.9], [-14.35, -2.75, 6.68], [-10.65, -4.08, 7.28], [-9.27, -1.86, 6.89], [-11.97, -6.89, 8.3], [-9.76, -2.9, 8.07], [-11.1, -2.47, 9.18], [-9.03, -4.13, 9.21], [-11.05, -5.79, 9.24], [-13.49, -6.66, 9.1], [-13.92, -4.22, 9.09], [-8.71, -1.7, 9.27], [-9.55, -5.49, 10.25], [-14.46, -5.57, 10.22], [-10.54, -4.41, 11.29], [-12.49, -2.76, 11.27], [-10.52, -1.12, 11.3], [-15.33, -4.39, 11.27], [-14.86, -6.93, 11.3], [-12.97, -5.26, 11.24], [-12.0, -4.15, 12.31], [-9.58, -0.0, 12.34], [-8.63, -3.88, 13.37], [-9.11, -1.38, 13.37], [-11.03, -3.04, 13.37], [-13.43, -3.88, 13.37], [-11.5, -5.54, 13.37], [-13.43, -7.19, 13.37], [-9.59, -2.77, 14.41], [-14.39, -2.77, 14.41], [-10.55, -1.66, 15.45], [-10.07, -4.15, 15.45], [-8.15, -2.5, 15.45], [-12.94, -5.81, 15.45], [-14.87, -4.15, 15.45], [-12.94, -2.5, 15.45], [-11.99, -1.38, 16.49], [-14.39, -5.54, 16.49], [-15.83, -5.26, 17.53], [-13.9, -6.92, 17.53], [-8.63, -4.43, 17.53], [-11.03, -5.26, 17.53], [-11.5, -2.77, 17.53], [-13.43, -4.43, 17.53], [-9.59, 0.0, 18.57], [-11.99, -4.15, 18.57], [-8.15, -3.04, 19.61], [-10.07, -1.38, 19.61], [-15.34, -3.88, 19.61], [-12.94, -3.04, 19.61], [-12.47, -5.54, 19.61], [-10.55, -3.88, 19.61], [-9.59, -2.8, 20.67], [-12.02, -6.89, 20.65], [-13.53, -6.55, 21.55], [-14.06, -4.08, 21.71], [-8.66, -1.7, 21.74], [-11.01, -2.56, 21.77], [-9.07, -4.2, 21.74], [-10.98, -5.85, 21.7], [-14.48, -5.48, 22.73], [-11.95, -1.45, 22.8], [-15.38, -4.54, 23.98], [-14.65, -6.95, 23.68], [-12.87, -5.2, 23.43], [-10.54, -4.53, 23.8], [-12.52, -2.81, 23.91], [-10.55, -1.19, 23.96], [-9.54, -0.04, 24.93], [-12.06, -4.34, 24.7], [-12.78, -5.58, 25.7], [-8.5, -3.32, 25.67], [-11.11, -3.65, 25.92], [-11.58, -1.47, 44.5], [-13.84, -3.1, 44.5], [-10.94, -5.57, 43.68], [-14.67, -4.65, 43.68], [-12.86, -5.3, 43.65], [-10.61, -3.68, 43.66], [-14.89, -4.09, 41.89], [-10.56, -6.04, 41.89], [-12.43, -4.58, 40.56], [-14.55, -6.45, 40.55], [-14.22, -4.53, 40.16], [-10.61, -5.25, 40.16], [-11.41, -1.95, 39.34], [-14.15, -2.73, 39.34], [-13.89, -5.34, 38.23], [-11.15, -4.56, 38.24], [-11.08, -2.74, 37.42], [-12.28, -6.18, 37.42], [-12.87, -2.73, 37.03], [-15.57, -3.6, 37.03], [-12.3, -5.39, 35.68], [-10.42, -3.17, 35.68], [-12.25, -1.69, 34.33], [-14.35, -3.58, 34.33], [-11.64, -5.83, 33.94], [-15.24, -5.16, 33.94], [-13.63, -5.99, 33.12], [-11.57, -4.01, 33.12], [-13.71, -2.48, 32.02], [-15.75, -4.46, 32.01], [-13.28, -6.81, 31.18], [-12.1, -3.33, 31.23], [-10.28, -3.97, 30.81], [-12.96, -4.9, 30.8], [-12.21, -2.45, 29.55], [-12.66, -7.28, 29.43], [-14.56, -5.97, 27.8], [-11.96, -4.92, 28.13], [-11.72, -2.94, 27.81], [-12.72, -6.54, 27.69], [-13.47, -3.09, 26.94], [-11.33, -1.26, 27.06], [-6.79, 1.29, 44.5], [-9.05, -0.33, 44.5], [-6.14, -2.8, 43.68], [-9.88, -1.88, 43.68], [-8.07, -2.54, 43.65], [-5.81, -0.91, 43.66], [-10.09, -1.32, 41.89], [-5.77, -3.27, 41.89], [-7.64, -1.81, 40.56], [-9.75, -3.68, 40.55], [-9.43, -1.77, 40.16], [-5.82, -2.48, 40.16], [-6.62, 0.82, 39.34], [-9.36, 0.04, 39.34], [-9.09, -2.57, 38.23], [-6.35, -1.79, 38.24], [-6.29, 0.03, 37.42], [-7.49, -3.41, 37.42], [-8.08, 0.04, 37.03], [-10.77, -0.83, 37.03], [-7.5, -2.62, 35.68], [-5.62, -0.4, 35.68], [-7.45, 1.08, 34.33], [-9.56, -0.81, 34.33], [-6.85, -3.06, 33.94], [-10.44, -2.39, 33.94], [-8.84, -3.23, 33.12], [-6.78, -1.24, 33.12], [-8.91, 0.3, 32.02], [-10.96, -1.68, 32.03], [-8.48, -4.03, 31.21], [-7.31, -0.53, 31.17], [-5.49, -1.2, 30.8], [-8.16, -2.12, 30.81], [-7.43, 0.25, 29.43], [-7.77, -4.46, 29.49], [-9.81, -3.13, 28.12], [-7.27, -2.06, 27.8], [-6.85, -0.19, 27.67], [-8.1, -3.77, 27.75], [-8.82, -0.17, 26.56], [-6.56, 1.59, 26.93], [-16.38, -4.24, 44.5], [-4.25, 2.44, 44.5], [-1.35, -0.04, 43.68], [-5.08, 0.89, 43.68], [-3.27, 0.23, 43.65], [-15.4, -6.45, 43.66], [-5.3, 1.45, 41.89], [-0.97, -0.5, 41.89], [-2.84, 0.96, 40.56], [-4.96, -0.91, 40.55], [-4.63, 1.0, 40.16], [-1.02, 0.29, 40.16], [-16.21, -4.71, 39.34], [-4.56, 2.81, 39.34], [-4.3, 0.2, 38.23], [-1.56, 0.98, 38.24], [-15.88, -5.51, 37.42], [-2.69, -0.64, 37.42], [-3.28, 2.81, 37.03], [-5.98, 1.94, 37.03], [-2.71, 0.15, 35.68], [-15.21, -5.94, 35.68], [-2.66, 3.85, 34.33], [-4.76, 1.95, 34.33], [-2.05, -0.29, 33.94], [-5.65, 0.38, 33.94], [-4.04, -0.46, 33.12], [-1.98, 1.53, 33.12], [-4.1, 3.07, 32.01], [-6.18, 1.09, 32.02], [-3.7, -1.25, 31.21], [-2.5, 2.25, 31.17], [-15.08, -6.76, 30.8], [-3.36, 0.66, 30.81], [-2.49, 3.03, 29.41], [-5.4, 2.41, 29.5], [-5.06, -0.38, 28.1], [-2.48, 0.67, 28.1], [-2.07, 2.43, 27.66], [-3.2, -1.09, 27.74], [-3.91, 2.64, 26.9], [-16.11, -4.11, 26.56]], "largest_force_eV_per_A": 0.126}, "notes_on_the_results": {"warnings": ["AlF₃'s bare levels, and so the dipole, are those of its partly filled plane, and may be far from a real surface's. So may the line-up, where the crystals hardly bond.", "The joined cell has rearranged, moving an atom of F in AlF₃ by 2.0 Å, and another search could end elsewhere.", "Alone, the slab of AlF₃ has rearranged, moving an atom of F by 1.6 Å. Its bare levels are that slab's, and the work is measured against it."]}, "run_times": ["structure search with the learned potential PET-MAD and D3 (270 atoms): 1,547 s on 16 vCPUs (AMD EPYC).", "r²SCAN+rVV10 potentials and edges of a bulk crystal in our DFT code, 2 runs (8 to 14 atoms): 9 s each on 16 vCPUs (AMD EPYC, Intel Xeon).", "HSE06 band edges of a bulk crystal in our DFT code, 2 runs (8 to 14 atoms): 10 s each on 16 vCPUs (AMD EPYC, Intel Xeon).", "r²SCAN+rVV10 relaxation of a slab in our DFT code, 5 runs (126 to 270 atoms): 102 to 2,565 s each on 16 vCPUs (AMD EPYC, Intel Xeon).", "r²SCAN+rVV10 single point of a slab in our DFT code, 2 runs (270 atoms): 172 to 382 s each on 60 vCPUs (AMD EPYC, Intel Xeon).", "r²SCAN+rVV10 single point of a slab in our DFT code, 3 runs (126 to 144 atoms): 89 to 154 s each on 16 vCPUs (AMD EPYC, Intel Xeon)."]}